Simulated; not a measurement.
{"series": "O replaced by 2 Cl, on bare bixbyite Y₂O₃(111)", "what_changes": "the coverage", "about": "These values are gathered from the members' own records, and the series may have further members that aren't given here. A pair of members is compared in the methods that have both. The methods disagree on it if two put it in opposite orders, each by more than any stated margin, and it's otherwise too close to tell if one is within that margin. Signs are counted likewise. A percentage is null where the mean size is within the margin. Agreement between methods doesn't show that they're right.", "quantities": [{"quantity": "the mean energy of O(surface) + 2 HCl(g) → 2 Cl(surface) + H₂O(g), in eV", "methods_and_checks": ["r²SCAN+rVV10, on the lowest structures that a search on learned potentials and DFT's relaxations found. A mean or a change counts from the starting surface. RPBE, rev-vdW-DF2 and HSE06 are single points on the r²SCAN+rVV10 structures and lattice, and of those only rev-vdW-DF2 has dispersion. The cell keeps the untreated lattice, so a modified layer can be strained. Energies have no zero-point, thermal or spin–orbit terms, and none is a barrier. These values haven't been checked against measurements."], "members": [{"member": "0.5 per nm², or 1 for each (1×1) cell of the unreconstructed face", "note": "The added atoms lie on the surface, and break none of its back bonds.", "r²SCAN+rVV10": -3.94, "RPBE": -3.0, "rev-vdW-DF2": -3.55, "HSE06": -3.64}, {"member": "1.5 per nm², or 3 for each (1×1) cell of the unreconstructed face", "note": "The added atoms lie on the surface, and break none of its back bonds.", "r²SCAN+rVV10": -3.81, "RPBE": -2.89, "rev-vdW-DF2": -3.43, "HSE06": -3.49}, {"member": "3.1 per nm², or 6 for each (1×1) cell of the unreconstructed face", "note": "Back bonds broken in the cell, besides those of the atoms that were exchanged: 2. Added atoms that lie beneath a neighbour: 0. New bonds among the surface's own atoms: 4 Y–O.", "r²SCAN+rVV10": -3.29, "RPBE": -2.28, "rev-vdW-DF2": -2.93, "HSE06": -2.93}, {"member": "4.6 per nm², or 9 for each (1×1) cell of the unreconstructed face", "note": "Back bonds broken in the cell, besides those of the atoms that were exchanged: 6. Added atoms that lie beneath a neighbour: 2. Atoms other than H, N, O, S and halogens that lie over 1.2 Å from the starting places that they best match: 1 Y (up to 1.4 Å). New bonds among the surface's own atoms: 10 Y–O.", "r²SCAN+rVV10": -2.77, "RPBE": -1.69, "rev-vdW-DF2": -2.43, "HSE06": -2.37}, {"member": "6.2 per nm², or 12 for each (1×1) cell of the unreconstructed face", "note": "Back bonds broken in the cell, besides those of the atoms that were exchanged: 5. Added atoms that lie beneath a neighbour: 9. Atoms other than H, N, O, S and halogens that lie over 1.2 Å from the starting places that they best match: 2 Y (up to 4.0 Å; 2 lifted by over 1.5 Å, and at most 3.6). New bonds among the surface's own atoms: 8 Y–O.", "r²SCAN+rVV10": -2.26, "RPBE": -1.46, "rev-vdW-DF2": -1.99, "HSE06": -1.97}], "agreement": {"margin": 0.03, "all methods": {"on_each_member's_sign": {"agree": 5, "disagree": 0}, "on_each_pair's_order": {"agree": 10, "disagree": 0}}, "RPBE against r²SCAN+rVV10": {"on_each_member's_sign": {"agree": 5, "disagree": 0}, "on_each_pair's_order": {"agree": 10, "disagree": 0}, "mean_difference": 0.95, "mean_absolute_difference_as_percent_of_the_mean_size": 29.6, "mean_absolute_difference_in_changes_between_members_as_percent_of_their_mean_size": 14.8}, "rev-vdW-DF2 against r²SCAN+rVV10": {"on_each_member's_sign": {"agree": 5, "disagree": 0}, "on_each_pair's_order": {"agree": 10, "disagree": 0}, "mean_difference": 0.348, "mean_absolute_difference_as_percent_of_the_mean_size": 10.8, "mean_absolute_difference_in_changes_between_members_as_percent_of_their_mean_size": 6.4}, "HSE06 against r²SCAN+rVV10": {"on_each_member's_sign": {"agree": 5, "disagree": 0}, "on_each_pair's_order": {"agree": 10, "disagree": 0}, "mean_difference": 0.334, "mean_absolute_difference_as_percent_of_the_mean_size": 10.4, "mean_absolute_difference_in_changes_between_members_as_percent_of_their_mean_size": 6.4}}}, {"quantity": "the rise of the vacuum level over the slab's inside, in eV", "methods_and_checks": [{"for": ["0.5 per nm², or 1 for each (1×1) cell of the unreconstructed face", "1.5 per nm², or 3 for each (1×1) cell of the unreconstructed face"], "about": "r²SCAN+rVV10, on the lowest structures that a search on learned potentials and DFT's relaxations found. A mean or a change counts from the starting surface. RPBE, rev-vdW-DF2 and HSE06 are single points on the r²SCAN+rVV10 structures and lattice, and of those only rev-vdW-DF2 has dispersion. The cell keeps the untreated lattice, so a modified layer can be strained. Energies have no zero-point, thermal or spin–orbit terms, and none is a barrier. These values haven't been checked against measurements."}, {"for": ["3.1 per nm², or 6 for each (1×1) cell of the unreconstructed face", "4.6 per nm², or 9 for each (1×1) cell of the unreconstructed face", "6.2 per nm², or 12 for each (1×1) cell of the unreconstructed face"], "about": "r²SCAN+rVV10, on the lowest structures that a search on learned potentials and DFT's relaxations found. A mean or a change counts from the starting surface. RPBE, rev-vdW-DF2 and HSE06 are single points on the r²SCAN+rVV10 structures and lattice, and of those only rev-vdW-DF2 has dispersion. The cell keeps the untreated lattice, so a modified layer can be strained. Energies have no zero-point, thermal or spin–orbit terms, and none is a barrier. These values haven't been checked against measurements. A rebuilt layer's shift of levels depends on the structure that its search ended in, which all the methods share. In 76 such layers a second search moved it by a mean 22% (0.24 eV) in r²SCAN+rVV10, and by up to 2 eV, with a change of sign. It moved 78 plain overlayers' shifts by a mean 4%, and seven of those by 0.05 to 0.5 eV."}], "members": [{"member": "0.5 per nm², or 1 for each (1×1) cell of the unreconstructed face", "r²SCAN+rVV10": 0.33, "RPBE": 0.33, "rev-vdW-DF2": 0.3, "HSE06": 0.34}, {"member": "1.5 per nm², or 3 for each (1×1) cell of the unreconstructed face", "r²SCAN+rVV10": 0.94, "RPBE": 0.94, "rev-vdW-DF2": 0.87, "HSE06": 0.96}, {"member": "3.1 per nm², or 6 for each (1×1) cell of the unreconstructed face", "r²SCAN+rVV10": 1.53, "RPBE": 1.52, "rev-vdW-DF2": 1.41, "HSE06": 1.56}, {"member": "4.6 per nm², or 9 for each (1×1) cell of the unreconstructed face", "r²SCAN+rVV10": 1.29, "RPBE": 1.32, "rev-vdW-DF2": 1.18, "HSE06": 1.29}, {"member": "6.2 per nm², or 12 for each (1×1) cell of the unreconstructed face", "r²SCAN+rVV10": 2.4, "RPBE": 2.39, "rev-vdW-DF2": 2.23, "HSE06": 2.46}], "agreement": {"margin": 0.03, "all methods": {"on_each_member's_sign": {"agree": 5, "disagree": 0}, "on_each_pair's_order": {"agree": 10, "disagree": 0}}, "RPBE against r²SCAN+rVV10": {"on_each_member's_sign": {"agree": 5, "disagree": 0}, "on_each_pair's_order": {"agree": 10, "disagree": 0}, "mean_difference": 0.002, "mean_absolute_difference_as_percent_of_the_mean_size": 0.8, "mean_absolute_difference_in_changes_between_members_as_percent_of_their_mean_size": 1.9}, "rev-vdW-DF2 against r²SCAN+rVV10": {"on_each_member's_sign": {"agree": 5, "disagree": 0}, "on_each_pair's_order": {"agree": 10, "disagree": 0}, "mean_difference": -0.1, "mean_absolute_difference_as_percent_of_the_mean_size": 7.7, "mean_absolute_difference_in_changes_between_members_as_percent_of_their_mean_size": 7.0}, "HSE06 against r²SCAN+rVV10": {"on_each_member's_sign": {"agree": 5, "disagree": 0}, "on_each_pair's_order": {"agree": 10, "disagree": 0}, "mean_difference": 0.024, "mean_absolute_difference_as_percent_of_the_mean_size": 1.8, "mean_absolute_difference_in_changes_between_members_as_percent_of_their_mean_size": 3.0}}}, {"quantity": "the energy to take off YCl₃(g), in eV", "methods_and_checks": ["r²SCAN+rVV10. Each value is one local removal from the lowest structure that a search found, with ligands from within 5 Å. What stays behind was only relaxed, so a value is an upper bound, and can jump by several eV between members with the atom that was within reach and how well its hole heals. All the methods share those structures, so their agreement doesn't make such a jump a trend in etching. None has been checked against a measurement. RPBE, rev-vdW-DF2 and HSE06 are single points on the r²SCAN+rVV10 structures and lattice, and of those only rev-vdW-DF2 has dispersion. The cell keeps the untreated lattice, so a modified layer can be strained. Energies have no zero-point, thermal or spin–orbit terms, and none is a barrier."], "members": [{"member": "1.5 per nm², or 3 for each (1×1) cell of the unreconstructed face", "note": "Bonds cut: 3 Y–O and 6 Y–Cl. It had 3 of its 3 ligands already.", "r²SCAN+rVV10": 8.69, "RPBE": 5.74, "rev-vdW-DF2": 7.97, "HSE06": 7.35}, {"member": "3.1 per nm², or 6 for each (1×1) cell of the unreconstructed face", "note": "Bonds cut: 3 Y–O and 6 Y–Cl. It had 3 of its 3 ligands already. With the rest in its lowest known form it would be 7.65 eV in r²SCAN+rVV10.", "r²SCAN+rVV10": 8.04, "RPBE": 5.01, "rev-vdW-DF2": 7.36, "HSE06": 6.59}, {"member": "4.6 per nm², or 9 for each (1×1) cell of the unreconstructed face", "note": "Bonds cut: 1 Y–O and 8 Y–Cl. It had 3 of its 3 ligands already.", "r²SCAN+rVV10": 4.46, "RPBE": 1.58, "rev-vdW-DF2": 3.99, "HSE06": 3.03}, {"member": "6.2 per nm², or 12 for each (1×1) cell of the unreconstructed face", "note": "Bonds cut: 5 Y–Cl. It had 3 of its 3 ligands already.", "r²SCAN+rVV10": 2.4, "RPBE": 1.66, "rev-vdW-DF2": 2.24, "HSE06": 1.88}], "agreement": {"margin": 0.03, "all methods": {"on_each_member's_sign": {"agree": 4, "disagree": 0}, "on_each_pair's_order": {"agree": 5, "disagree": 1}}, "RPBE against r²SCAN+rVV10": {"on_each_member's_sign": {"agree": 4, "disagree": 0}, "on_each_pair's_order": {"agree": 5, "disagree": 1}, "mean_difference": -2.4, "mean_absolute_difference_as_percent_of_the_mean_size": 40.7, "mean_absolute_difference_in_changes_between_members_as_percent_of_their_mean_size": 30.9}, "rev-vdW-DF2 against r²SCAN+rVV10": {"on_each_member's_sign": {"agree": 4, "disagree": 0}, "on_each_pair's_order": {"agree": 6, "disagree": 0}, "mean_difference": -0.507, "mean_absolute_difference_as_percent_of_the_mean_size": 8.6, "mean_absolute_difference_in_changes_between_members_as_percent_of_their_mean_size": 8.4}, "HSE06 against r²SCAN+rVV10": {"on_each_member's_sign": {"agree": 4, "disagree": 0}, "on_each_pair's_order": {"agree": 6, "disagree": 0}, "mean_difference": -1.18, "mean_absolute_difference_as_percent_of_the_mean_size": 20.1, "mean_absolute_difference_in_changes_between_members_as_percent_of_their_mean_size": 12.8}}}]}